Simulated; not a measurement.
{"material": "P6₃mc CdSe(10-10) on Fdd2 Sr₃P₄(010)", "family": "junctions of semiconductors and insulators", "design": {"substrate": "Sr3P4", "film": "CdSe", "fit": 1}, "method": "One abrupt interface between two stoichiometric slabs in vacuum, at 0 K, with the film strained to the substrate. Indices are on the axes of each space group's standard setting. Each crystal was relaxed beforehand in r²SCAN+rVV10 in VASP. The learned potential PET-MAD ranked its faces and endings, and with D3 chose the arrangement, and but for magnetic metals and some other magnets set the film's thinning and inner displacements and each slab's far face, which DFT holds as they are. r²SCAN+rVV10 in our DFT code (PAW, 480 eV, dipole correction) relaxed up to 6 Å on each side of the interface, and the same atoms of each slab alone, for up to three pairs of endings. The values are those of the pair with the highest work of separation less the cost of its two cuts, which is the potential's less what the bare slabs gain in DFT. Band edges are those of the unstrained bulk crystals in HSE06, plus any spin–orbit shift from r²SCAN in VASP, lined up by the atoms' potentials in each slab's middle, and followed to the interface along any field there.", "check_against_measurements": {"summary": "The valence offsets were compared with published measurements on 103 pairs, whatever face was measured, and the conduction offsets on 40, many of them derived from measured gaps. They were 0.91 and 0.93 eV off (root mean square). Half of the valence offsets were within 0.38 eV, but 19 missed by over 1 eV, and the worst by 3.9 eV. Sorted afterwards, those with a face that is said to be made neutral by a partly filled plane, or with a warning of a field, did no better than predicting no change, and those with a gap of over 6 eV were about 1.2 eV off. The work and the dipole are unchecked. About a fifth of the library was added after this comparison: most of its magnets, ordered alloys and semimetals, every crystal of over 24 atoms, and those with Pr, Nd or a noble gas.", "properties": {"valence offset": {"bar": "missed, with a mean error in a change of 0.92 eV, against a bar of 0.35 and 1.76 for predicting no change", "least_change_taken_as_resolved": "0.95 eV"}, "conduction offset": {"bar": "missed, with a mean error in a change of 0.70 eV, against a bar of 0.35 and 1.42 for predicting no change", "least_change_taken_as_resolved": "0.95 eV"}}}, "known_limit": "Our DFT code often warns that a k-mesh, which is shifted off Γ, lacks the crystal's symmetry. For 107 bulk crystals with that warning, the HSE06 gaps were within 0.1 eV of VASP's. Its effect on the slabs is untested.", "warnings": ["Nothing tests how far the two crystals would react in time, or whether this interface could be grown. Other faces, endings or oxygen contents can give very different values."], "caution": "Some of these results are doubtful; see the notes after them.", "substrate": {"formula": "Sr3P4", "space_group": "Fdd2", "lattice_lengths_A": [14.271, 17.356, 5.837], "face": "(010)", "cells_in_the_ending": 1, "outer_planes_before_relaxing": "SrP, SrP₂ at 1.4 Å, SrP at 2.8 Å", "on_the_relaxed_bare_face": "each element's outermost atom lies at a depth of 0.0 Å for Sr and 0.0 Å for P", "hse06_gap_eV": 1.5, "r2scan_rvv10_gap_without_spin_orbit_coupling_eV": 1.08, "spin_orbit_coupling_included": true, "bare_ionisation_energy_eV": 3.79, "bare_electron_affinity_eV": 2.28}, "film": {"formula": "CdSe", "space_group": "P6_3mc", "lattice_lengths_A": [4.328, 4.328, 7.049], "face": "(10-10)", "cells_in_the_ending": 1, "outer_planes_before_relaxing": "CdSe, CdSe at 1.2 Å", "on_the_relaxed_bare_face": "each element's outermost atom lies at a depth of 0.0 Å for Se and 0.8 Å for Cd", "note": "The lattice lengths are the unstrained crystal's, and the bare levels the strained film's.", "hse06_gap_eV": 1.46, "r2scan_rvv10_gap_without_spin_orbit_coupling_eV": 1.08, "spin_orbit_coupling_included": true, "bare_ionisation_energy_eV": 6.22, "bare_electron_affinity_eV": 4.76}, "fit": "4 cells of CdSe(10-10) on 3 of Sr₃P₄(010), with [2-423] along [103], in 125.0 Å² and 222 atoms; the film is strained by +1.2% and +1.1% in the plane and −1.2% along its normal", "values": {"valence_offset_eV": -1.21, "conduction_offset_eV": -1.25, "work_of_separation_J_per_m2": 0.88, "shortest_distance_across_A": 2.51, "interface_dipole_eV": 1.22, "alignment": "staggered (type II), with the lower conduction edge in CdSe and the higher valence edge in Sr₃P₄"}, "standard_errors": {"valence_offset_eV": 0.2, "conduction_offset_eV": 0.2, "interface_dipole_eV": 0.2}, "definitions": {"valence_offset_eV": "The film's valence edge less the substrate's.", "conduction_offset_eV": "The film's conduction edge less the substrate's.", "work_of_separation_J_per_m2": "The energy to part the interface into two relaxed slabs, with the film still strained.", "shortest_distance_across_A": "The shortest distance between an atom of the substrate and one of the film.", "interface_dipole_eV": "How far joining raises the film's levels against the substrate's, from where a common vacuum level puts them.", "standard_errors": "Rough allowances for tied endings, a field in a slab, charge in r²SCAN's bands or a semimetal's gap on the k-mesh. They aren't statistical, and leave out the method's own error."}, "search": ["the learned potential PET-MAD, with D3's dispersion, relaxed 32 placings, and has a work of separation of 0.93 J/m² for this one", "Sr₃P₄ ends, before relaxing and in one cell of its face, in SrP, SrP₂ at 1.4 Å, SrP at 2.8 Å", "CdSe ends, before relaxing and in one cell of its face, in CdSe, CdSe at 1.2 Å"], "other_endings": [], "bonding": "shortest distance across 2.51 Å (Cd–P, the film's atom first); contacts within 1.17 times their covalent radii and 0.7 Å of both atoms' shortest: Cd–P 2.4 per nm² at 2.51–2.58 Å, Se–Sr 4.8 per nm² at 3.07–3.54 Å, Cd–Sr 1.6 per nm² at 3.62–3.67 Å", "structure": {"cell_A": [[-8.756, -7.136, 0.0], [8.756, -7.136, 0.0], [0.0, 0.0, 60.48]], "symbols": "Sr P P Sr P P Sr Sr P P Sr P P Sr Sr P P Sr P P Sr Sr P P Sr P P Sr Sr P P Sr P P Sr Sr P P Sr P P Sr Sr P P Sr P P Sr Sr P P Sr P P Sr Sr P P Sr P P Sr Sr P P Sr P P Sr Sr P P Sr P P Sr Sr P P Sr P P Sr Sr P P Sr P P Sr Sr P P Sr P P Sr Sr P P Sr P P Sr Sr P P Sr P P Sr Sr P P Sr P P Sr Sr P P Sr P P Sr Cd Se Cd Se Cd Se Cd Se Cd Se Cd Se Cd Se Cd Se Cd Se Cd Se Cd Se Cd Se Cd Se Cd Se Cd Se Cd Se Cd Se Cd Se Cd Se Cd Se Cd Se Cd Se Cd Se Cd Se Cd Se Cd Se Cd Se Cd Se Cd Se Cd Se Cd Se Cd Se Cd Se Cd Se Cd Se Cd Se Cd Se Cd Se Cd Se Cd Se Cd Se Cd Se Cd Se Cd Se Cd Se Cd Se Cd Se Cd Se", "substrate_atoms": 126, "positions_from_the_learned_potential_A": [[-3.03, -6.93, 7.04], [-0.11, -5.86, 7.02], [-1.44, -4.66, 8.33], [1.43, -3.66, 8.52], [-1.43, -2.39, 8.23], [-0.06, -1.3, 9.67], [5.8, -7.2, 9.78], [-1.44, -3.59, 11.26], [1.41, -4.89, 11.37], [-0.01, -5.98, 12.68], [2.9, -7.14, 12.7], [5.83, -8.29, 12.72], [-1.51, -2.26, 14.03], [4.39, -10.67, 14.12], [0.01, -7.1, 15.62], [-2.97, -5.83, 15.7], [1.45, -4.72, 17.02], [-1.48, -3.57, 17.04], [4.37, -9.55, 17.06], [5.78, -8.44, 18.37], [0.01, -0.03, 18.46], [1.47, -3.6, 19.96], [-1.51, -4.88, 20.04], [-2.93, -5.98, 21.36], [-0.02, -7.14, 21.38], [-0.01, -1.15, 21.4], [4.32, -9.39, 22.71], [-1.45, -3.54, 22.79], [-2.91, -7.1, 24.3], [-0.06, -5.83, 24.38], [-1.47, -4.72, 25.7], [1.44, -3.57, 25.72], [-1.47, -2.42, 25.73], [-0.06, -1.32, 27.06], [5.84, -7.19, 27.17], [-1.45, -3.63, 28.63], [1.46, -4.9, 28.71], [-0.02, -6.0, 29.96], [2.89, -7.17, 30.12], [5.82, -8.28, 30.14], [-1.5, -2.38, 31.34], [4.23, -10.67, 31.63], [2.8, -6.93, 7.04], [5.73, -5.86, 7.02], [4.39, -4.66, 8.33], [-1.49, -10.8, 8.52], [-4.35, -9.53, 8.23], [-2.98, -8.43, 9.67], [-5.87, -7.2, 9.78], [4.39, -3.59, 11.26], [-1.51, -12.02, 11.37], [5.83, -5.98, 12.68], [8.73, -7.14, 12.7], [-5.85, -8.29, 12.72], [-4.43, -9.39, 14.03], [1.47, -3.54, 14.12], [5.84, -7.1, 15.62], [2.86, -5.83, 15.7], [-1.47, -11.85, 17.02], [4.36, -3.57, 17.04], [1.45, -2.42, 17.06], [-5.89, -8.44, 18.37], [-2.91, -7.17, 18.46], [-1.45, -10.74, 19.96], [4.32, -4.88, 20.04], [2.91, -5.98, 21.36], [5.82, -7.14, 21.38], [-2.93, -8.29, 21.4], [1.4, -2.26, 22.71], [-4.37, -10.67, 22.79], [2.93, -7.1, 24.3], [5.78, -5.83, 24.38], [4.37, -4.72, 25.7], [-1.48, -10.7, 25.72], [-4.39, -9.55, 25.73], [-2.98, -8.46, 27.06], [-5.85, -7.17, 27.14], [4.36, -3.67, 28.6], [-1.51, -12.05, 28.75], [5.83, -6.01, 30.09], [8.74, -7.14, 30.16], [-5.92, -8.27, 30.01], [-4.52, -9.47, 31.24], [1.35, -3.66, 31.6], [-0.11, -14.07, 7.04], [-5.95, -5.86, 7.02], [1.48, -11.79, 8.33], [-4.4, -3.66, 8.52], [1.49, -9.53, 8.23], [2.85, -8.43, 9.67], [-0.03, -7.2, 9.78], [1.48, -10.72, 11.26], [-4.42, -4.89, 11.37], [-5.85, -5.98, 12.68], [-2.94, -7.14, 12.7], [-0.01, -8.29, 12.72], [1.4, -9.39, 14.03], [-1.45, -10.67, 14.12], [-5.83, -7.1, 15.62], [-0.06, -12.96, 15.7], [-4.39, -4.72, 17.02], [1.44, -10.7, 17.04], [-1.47, -9.55, 17.06], [-0.06, -8.44, 18.37], [2.93, -7.17, 18.46], [-4.37, -3.6, 19.96], [1.4, -12.01, 20.04], [-0.01, -13.12, 21.36], [-5.86, -7.14, 21.38], [2.91, -8.29, 21.4], [-1.51, -9.39, 22.71], [1.47, -10.67, 22.79], [0.01, -14.24, 24.3], [-5.89, -5.83, 24.38], [1.45, -11.85, 25.7], [4.36, -10.7, 25.72], [1.45, -9.55, 25.73], [2.87, -8.46, 27.06], [0.02, -7.17, 27.1], [1.4, -10.76, 28.66], [-4.46, -4.83, 28.81], [-5.91, -6.0, 30.03], [-2.98, -7.16, 30.03], [-0.09, -8.26, 29.94], [1.18, -9.32, 31.42], [-1.64, -10.71, 31.56], [-4.6, -4.61, 52.66], [4.15, -9.35, 53.46], [1.97, -8.69, 52.16], [1.96, -5.94, 52.09], [-2.41, -5.08, 49.56], [-2.42, -2.42, 49.62], [4.15, -8.69, 48.39], [4.15, -6.02, 48.41], [-4.6, -5.12, 45.91], [4.15, -9.59, 45.9], [1.96, -8.69, 44.69], [1.96, -6.02, 44.7], [-2.42, -5.12, 42.21], [-2.42, -2.45, 42.19], [4.15, -8.69, 40.98], [4.15, -6.02, 41.0], [-4.6, -5.12, 38.5], [4.15, -9.59, 38.49], [1.95, -8.69, 37.39], [1.97, -6.02, 37.32], [-2.39, -5.11, 34.93], [-2.6, -2.37, 34.95], [4.05, -8.05, 34.41], [4.01, -5.7, 33.4], [-0.23, -11.75, 52.66], [-0.22, -9.35, 53.46], [-2.41, -8.69, 52.16], [-2.42, -5.94, 52.09], [1.96, -12.22, 49.56], [1.96, -9.56, 49.62], [-0.23, -8.69, 48.39], [-0.23, -6.02, 48.41], [-0.23, -12.26, 45.91], [-0.23, -9.59, 45.9], [-2.42, -8.69, 44.69], [-2.41, -6.02, 44.7], [1.96, -12.26, 42.21], [1.96, -9.59, 42.19], [-0.23, -8.69, 40.98], [-0.23, -6.02, 41.0], [-0.23, -12.26, 38.5], [-0.23, -9.59, 38.49], [-2.4, -8.75, 37.22], [-2.41, -6.07, 37.35], [1.98, -12.39, 34.71], [2.05, -9.63, 34.93], [0.18, -8.29, 33.57], [-0.21, -5.7, 33.57], [-0.23, -4.61, 52.66], [-0.22, -2.21, 53.46], [6.34, -8.69, 52.16], [6.34, -5.94, 52.09], [1.96, -5.08, 49.56], [1.96, -2.42, 49.62], [-0.23, -1.55, 48.39], [-0.23, -13.16, 48.41], [-0.23, -5.12, 45.91], [-0.23, -2.45, 45.9], [6.34, -8.69, 44.69], [6.34, -6.02, 44.7], [1.96, -5.12, 42.21], [1.96, -2.45, 42.19], [-0.23, -1.55, 40.98], [-0.23, -13.16, 41.0], [-0.23, -5.12, 38.5], [-0.23, -2.45, 38.49], [6.35, -8.61, 37.43], [6.33, -5.96, 37.22], [1.92, -4.95, 34.96], [1.76, -2.25, 34.64], [-0.65, -1.31, 33.55], [-0.25, -12.96, 33.3], [4.15, -4.61, 52.66], [-4.6, -9.35, 53.46], [-6.79, -8.69, 52.16], [-6.79, -5.94, 52.09], [-2.41, -12.22, 49.56], [-2.42, -9.56, 49.62], [-4.6, -8.69, 48.39], [-4.6, -6.02, 48.41], [4.15, -5.12, 45.91], [-4.6, -9.59, 45.9], [-6.79, -8.69, 44.69], [-6.79, -6.02, 44.7], [-2.42, -12.26, 42.21], [-2.42, -9.59, 42.19], [-4.6, -8.69, 40.98], [-4.6, -6.02, 41.0], [4.15, -5.12, 38.5], [-4.6, -9.59, 38.49], [-6.8, -8.67, 37.28], [-6.8, -6.0, 37.23], [-2.44, -12.19, 34.76], [-2.23, -9.47, 34.59], [-4.62, -8.58, 33.6], [-4.47, -5.91, 33.51]], "relaxed_positions_A": [[-3.03, -6.93, 7.04], [-0.11, -5.86, 7.02], [-1.44, -4.66, 8.33], [1.43, -3.66, 8.52], [-1.43, -2.39, 8.23], [-0.06, -1.3, 9.67], [5.8, -7.2, 9.78], [-1.44, -3.59, 11.26], [1.41, -4.89, 11.37], [-0.01, -5.98, 12.68], [2.9, -7.14, 12.7], [5.83, -8.29, 12.72], [-1.51, -2.26, 14.03], [4.39, -10.67, 14.12], [0.01, -7.1, 15.62], [-2.97, -5.83, 15.7], [1.45, -4.72, 17.02], [-1.48, -3.57, 17.04], [4.37, -9.55, 17.06], [5.78, -8.44, 18.37], [0.01, -0.03, 18.46], [1.47, -3.6, 19.96], [-1.51, -4.88, 20.04], [-2.93, -5.98, 21.36], [-0.02, -7.14, 21.38], [-0.01, -1.15, 21.4], [4.32, -9.39, 22.71], [-1.45, -3.54, 22.79], [-2.91, -7.1, 24.3], [-0.06, -5.83, 24.38], [-1.47, -4.72, 25.7], [1.44, -3.57, 25.72], [-1.47, -2.42, 25.73], [-0.06, -1.31, 27.06], [5.85, -7.18, 27.16], [-1.46, -3.64, 28.61], [1.42, -4.89, 28.73], [-0.06, -6.03, 29.98], [2.85, -7.2, 30.05], [5.8, -8.29, 30.16], [-1.48, -2.39, 31.33], [4.22, -10.7, 31.59], [2.8, -6.93, 7.04], [5.73, -5.86, 7.02], [4.39, -4.66, 8.33], [-1.49, -10.8, 8.52], [-4.35, -9.53, 8.23], [-2.98, -8.43, 9.67], [-5.87, -7.2, 9.78], [4.39, -3.59, 11.26], [-1.51, -12.02, 11.37], [5.83, -5.98, 12.68], [8.73, -7.14, 12.7], [-5.85, -8.29, 12.72], [-4.43, -9.39, 14.03], [1.47, -3.54, 14.12], [5.84, -7.1, 15.62], [2.86, -5.83, 15.7], [-1.47, -11.85, 17.02], [4.36, -3.57, 17.04], [1.45, -2.42, 17.06], [-5.89, -8.44, 18.37], [-2.91, -7.17, 18.46], [-1.45, -10.74, 19.96], [4.32, -4.88, 20.04], [2.91, -5.98, 21.36], [5.82, -7.14, 21.38], [-2.93, -8.29, 21.4], [1.4, -2.26, 22.71], [-4.37, -10.67, 22.79], [2.93, -7.1, 24.3], [5.78, -5.83, 24.38], [4.37, -4.72, 25.7], [-1.48, -10.7, 25.72], [-4.39, -9.55, 25.73], [-2.97, -8.45, 27.06], [-5.83, -7.16, 27.14], [4.34, -3.66, 28.59], [-1.54, -12.03, 28.76], [5.8, -6.03, 30.1], [8.71, -7.17, 30.09], [-5.93, -8.29, 30.0], [-4.53, -9.49, 31.25], [1.35, -3.67, 31.57], [-0.11, -14.07, 7.04], [-5.95, -5.86, 7.02], [1.48, -11.79, 8.33], [-4.4, -3.66, 8.52], [1.49, -9.53, 8.23], [2.85, -8.43, 9.67], [-0.03, -7.2, 9.78], [1.48, -10.72, 11.26], [-4.42, -4.89, 11.37], [-5.85, -5.98, 12.68], [-2.94, -7.14, 12.7], [-0.01, -8.29, 12.72], [1.4, -9.39, 14.03], [-1.45, -10.67, 14.12], [-5.83, -7.1, 15.62], [-0.06, -12.96, 15.7], [-4.39, -4.72, 17.02], [1.44, -10.7, 17.04], [-1.47, -9.55, 17.06], [-0.06, -8.44, 18.37], [2.93, -7.17, 18.46], [-4.37, -3.6, 19.96], [1.4, -12.01, 20.04], [-0.01, -13.12, 21.36], [-5.86, -7.14, 21.38], [2.91, -8.29, 21.4], [-1.51, -9.39, 22.71], [1.47, -10.67, 22.79], [0.01, -14.24, 24.3], [-5.89, -5.83, 24.38], [1.45, -11.85, 25.7], [4.36, -10.7, 25.72], [1.45, -9.55, 25.73], [2.87, -8.46, 27.06], [0.02, -7.17, 27.09], [1.4, -10.77, 28.64], [-4.47, -4.83, 28.81], [-5.93, -6.02, 30.05], [-3.0, -7.18, 30.01], [-0.1, -8.29, 29.91], [1.15, -9.34, 31.41], [-1.65, -10.72, 31.54], [-4.61, -4.57, 52.69], [4.15, -9.31, 53.49], [1.96, -8.65, 52.18], [1.96, -5.9, 52.11], [-2.42, -5.04, 49.59], [-2.42, -2.38, 49.64], [4.15, -8.65, 48.42], [4.15, -5.98, 48.43], [-4.61, -5.08, 45.94], [4.15, -9.55, 45.92], [1.96, -8.65, 44.71], [1.96, -5.98, 44.72], [-2.42, -5.08, 42.23], [-2.42, -2.41, 42.22], [4.15, -8.65, 41.01], [4.15, -5.98, 41.02], [-4.61, -5.08, 38.53], [4.15, -9.55, 38.51], [1.95, -8.65, 37.39], [1.97, -5.98, 37.37], [-2.39, -5.1, 34.94], [-2.59, -2.37, 34.97], [4.06, -8.06, 34.41], [4.03, -5.7, 33.45], [-0.23, -11.71, 52.69], [-0.23, -9.31, 53.49], [-2.42, -8.65, 52.18], [-2.42, -5.9, 52.11], [1.96, -12.18, 49.59], [1.96, -9.51, 49.64], [-0.23, -8.65, 48.42], [-0.23, -5.98, 48.43], [-0.23, -12.21, 45.94], [-0.23, -9.55, 45.92], [-2.42, -8.65, 44.71], [-2.42, -5.98, 44.72], [1.96, -12.21, 42.23], [1.96, -9.55, 42.22], [-0.23, -8.65, 41.01], [-0.23, -5.98, 41.02], [-0.23, -12.21, 38.53], [-0.23, -9.55, 38.51], [-2.41, -8.71, 37.21], [-2.42, -6.04, 37.4], [1.97, -12.36, 34.72], [2.05, -9.62, 34.96], [0.18, -8.31, 33.55], [-0.2, -5.71, 33.62], [-0.23, -4.57, 52.69], [-0.23, -2.17, 53.49], [6.34, -8.65, 52.18], [6.34, -5.9, 52.11], [1.96, -5.04, 49.59], [1.96, -2.38, 49.64], [-0.23, -1.51, 48.42], [-0.23, -13.12, 48.43], [-0.23, -5.08, 45.94], [-0.23, -2.41, 45.92], [6.34, -8.65, 44.71], [6.34, -5.98, 44.72], [1.96, -5.08, 42.23], [1.96, -2.41, 42.22], [-0.23, -1.51, 41.01], [-0.23, -13.12, 41.02], [-0.23, -5.08, 38.53], [-0.23, -2.41, 38.51], [6.35, -8.57, 37.42], [6.33, -5.92, 37.26], [1.93, -4.93, 34.97], [1.76, -2.24, 34.67], [-0.65, -1.32, 33.52], [-0.26, -12.96, 33.35], [4.15, -4.57, 52.69], [-4.61, -9.31, 53.49], [-6.79, -8.65, 52.18], [-6.8, -5.9, 52.11], [-2.42, -12.18, 49.59], [-2.42, -9.51, 49.64], [-4.61, -8.65, 48.42], [-4.61, -5.98, 48.43], [4.15, -5.08, 45.94], [-4.61, -9.55, 45.92], [-6.8, -8.65, 44.71], [-6.8, -5.98, 44.72], [-2.42, -12.21, 42.23], [-2.42, -9.55, 42.22], [-4.61, -8.65, 41.01], [-4.61, -5.98, 41.02], [4.15, -5.08, 38.53], [-4.61, -9.55, 38.51], [-6.81, -8.64, 37.26], [-6.81, -5.97, 37.28], [-2.42, -12.16, 34.77], [-2.23, -9.45, 34.63], [-4.62, -8.58, 33.59], [-4.49, -5.91, 33.57]], "largest_force_eV_per_A": 0.021}, "notes_on_the_results": {"warnings": ["In r²SCAN's narrower gaps the two crystals' bands overlap, so charge that passes between them may make the offsets too small."]}, "run_times": ["structure search with the learned potential PET-MAD and D3 (222 atoms): 273 s on 16 vCPUs (AMD EPYC).", "r²SCAN+rVV10 potentials and edges of a bulk crystal in our DFT code, 2 runs (4 to 14 atoms): 6 to 8 s each on 16 vCPUs (AMD EPYC).", "HSE06 band edges of a bulk crystal in our DFT code, 2 runs (4 to 14 atoms): 17 to 26 s each on 16 vCPUs (AMD EPYC, Intel Xeon).", "r²SCAN+rVV10 relaxation of a slab in our DFT code, 3 runs (96 to 222 atoms): 90 to 1,386 s each on 16 vCPUs (AMD EPYC).", "r²SCAN+rVV10 single point of a slab in our DFT code, 3 runs (96 to 222 atoms): 89 to 615 s each on 16 vCPUs (Intel Xeon)."]}